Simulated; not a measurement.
{"material": "F-43m GaSb(110) on R-3m RbLaSe₂(10-14)", "family": "junctions of semiconductors and insulators", "design": {"substrate": "RbLaSe2", "film": "GaSb", "fit": 1}, "method": "One abrupt interface between two stoichiometric slabs in vacuum, at 0 K, with the film strained to the substrate. Indices are on the axes of each space group's standard setting. Each crystal was relaxed beforehand in r²SCAN+rVV10 in VASP. The learned potential PET-MAD ranked its faces and endings, and with D3 chose the arrangement, and but for magnetic metals and some other magnets set the film's thinning and inner displacements and each slab's far face, which DFT holds as they are. r²SCAN+rVV10 in our DFT code (PAW, 480 eV, dipole correction) relaxed up to 6 Å on each side of the interface, and the same atoms of each slab alone, for up to three pairs of endings. The values are those of the pair with the highest work of separation less the cost of its two cuts, which is the potential's less what the bare slabs gain in DFT. Band edges are those of the unstrained bulk crystals in HSE06, plus any spin–orbit shift from r²SCAN in VASP, lined up by the atoms' potentials in each slab's middle, and followed to the interface along any field there.", "check_against_measurements": {"summary": "The valence offsets were compared with published measurements on 103 pairs, whatever face was measured, and the conduction offsets on 40, many of them derived from measured gaps. They were 0.91 and 0.93 eV off (root mean square). Half of the valence offsets were within 0.38 eV, but 19 missed by over 1 eV, and the worst by 3.9 eV. Sorted afterwards, those with a face that is said to be made neutral by a partly filled plane, or with a warning of a field, did no better than predicting no change, and those with a gap of over 6 eV were about 1.2 eV off. The work and the dipole are unchecked. About a fifth of the library was added after this comparison: most of its magnets, ordered alloys and semimetals, every crystal of over 24 atoms, and those with Pr, Nd or a noble gas.", "properties": {"valence offset": {"bar": "missed, with a mean error in a change of 0.92 eV, against a bar of 0.35 and 1.76 for predicting no change", "least_change_taken_as_resolved": "0.95 eV"}, "conduction offset": {"bar": "missed, with a mean error in a change of 0.70 eV, against a bar of 0.35 and 1.42 for predicting no change", "least_change_taken_as_resolved": "0.95 eV"}}}, "known_limit": "Our DFT code often warns that a k-mesh, which is shifted off Γ, lacks the crystal's symmetry. For 107 bulk crystals with that warning, the HSE06 gaps were within 0.1 eV of VASP's. Its effect on the slabs is untested.", "warnings": ["Nothing tests how far the two crystals would react in time, or whether this interface could be grown. Other faces, endings or oxygen contents can give very different values."], "caution": "Some of these results are doubtful; see the notes after them.", "substrate": {"formula": "RbLaSe2", "space_group": "R-3m", "lattice_lengths_A": [4.443, 4.443, 23.658], "face": "(10-14)", "cells_in_the_ending": 1, "outer_planes_before_relaxing": "RbLaSe, Se at 0.4 Å", "on_the_relaxed_bare_face": "each element's outermost atom lies at a depth of 0.0 Å for Se, 0.0 Å for Rb and 0.3 Å for La", "hse06_gap_eV": 2.87, "r2scan_rvv10_gap_without_spin_orbit_coupling_eV": 2.58, "spin_orbit_coupling_included": true, "bare_ionisation_energy_eV": 5.04, "bare_electron_affinity_eV": 2.17}, "film": {"formula": "GaSb", "space_group": "F-43m", "lattice_lengths_A": [6.11, 6.11, 6.11], "face": "(110)", "cells_in_the_ending": 1, "outer_planes_before_relaxing": "GaSb, GaSb at 2.2 Å", "on_the_relaxed_bare_face": "each element's outermost atom lies at a depth of 0.0 Å for Sb and 0.8 Å for Ga", "note": "The lattice lengths are the unstrained crystal's, and the bare levels the strained film's.", "hse06_gap_eV": 0.61, "r2scan_rvv10_gap_without_spin_orbit_coupling_eV": 0.49, "spin_orbit_coupling_included": true, "bare_ionisation_energy_eV": 4.63, "bare_electron_affinity_eV": 4.02}, "fit": "3 cells of GaSb(110) on 2 of RbLaSe₂(10-14), with [1-10] along [1-210], in 83.6 Å² and 114 atoms; the film is strained by +2.8% and +2.7% in the plane and −1.4% along its normal", "values": {"valence_offset_eV": 1.41, "conduction_offset_eV": -0.85, "work_of_separation_J_per_m2": 0.42, "shortest_distance_across_A": 2.52, "interface_dipole_eV": 1.0, "alignment": "straddling (type I), with the lower conduction edge in GaSb and the higher valence edge in GaSb"}, "standard_errors": {}, "definitions": {"valence_offset_eV": "The film's valence edge less the substrate's.", "conduction_offset_eV": "The film's conduction edge less the substrate's.", "work_of_separation_J_per_m2": "The energy to part the interface into two relaxed slabs, with the film still strained.", "shortest_distance_across_A": "The shortest distance between an atom of the substrate and one of the film.", "interface_dipole_eV": "How far joining raises the film's levels against the substrate's, from where a common vacuum level puts them."}, "search": ["the learned potential PET-MAD, with D3's dispersion, relaxed 32 placings, and has a work of separation of 0.43 J/m² for this one", "RbLaSe₂ ends, before relaxing and in one cell of its face, in RbLaSe, Se at 0.4 Å", "GaSb ends, before relaxing and in one cell of its face, in GaSb, GaSb at 2.2 Å"], "other_endings": [], "bonding": "shortest distance across 2.52 Å (Ga–Se, the film's atom first); contacts within 1.17 times their covalent radii and 0.7 Å of both atoms' shortest: Ga–Se 1.2 per nm² at 2.52 Å, Sb–La 2.4 per nm² at 3.38–3.56 Å, Sb–Rb 2.4 per nm² at 3.41–3.88 Å", "structure": {"cell_A": [[4.443, 0.0, 0.0], [0.0, 18.816, 0.0], [0.0, 0.0, 56.0]], "symbols": "Se Rb La Se Se Rb La Se Se Rb La Se Se Rb La Se Se Rb La Se Se Rb La Se Se Rb La Se Se Rb La Se Se Rb La Se Se Rb La Se Se Rb La Se Se Rb La Se Ga Sb Ga Sb Ga Sb Ga Sb Ga Sb Ga Sb Ga Sb Ga Sb Ga Sb Ga Sb Ga Sb Ga Sb Ga Sb Ga Sb Ga Sb Ga Sb Ga Sb Ga Sb Ga Sb Ga Sb Ga Sb Ga Sb Ga Sb Ga Sb Ga Sb Ga Sb Ga Sb Ga Sb Ga Sb Ga Sb Ga Sb Ga Sb Ga Sb", "substrate_atoms": 48, "positions_from_the_learned_potential_A": [[0.0, 1.65, 7.48], [2.22, 8.34, 7.56], [2.22, 3.54, 7.86], [4.44, 5.63, 7.86], [2.22, 3.69, 10.76], [4.44, 1.02, 10.86], [4.44, 5.77, 10.85], [2.21, 7.8, 11.05], [4.44, 5.76, 13.89], [2.22, 3.11, 14.09], [2.22, 7.82, 14.09], [4.44, 0.46, 14.28], [2.22, 7.86, 17.12], [4.44, 5.21, 17.31], [4.44, 0.51, 17.31], [2.22, 2.56, 17.51], [0.01, 0.55, 20.32], [2.23, 7.28, 20.63], [2.23, 2.57, 20.53], [0.0, 4.65, 20.89], [2.23, 2.46, 23.47], [0.01, 18.66, 23.92], [0.01, 4.38, 23.9], [2.23, 6.34, 24.53], [0.0, 11.06, 7.48], [2.22, 17.75, 7.56], [2.22, 12.95, 7.86], [4.44, 15.04, 7.86], [2.22, 13.1, 10.76], [4.44, 10.42, 10.86], [4.44, 15.18, 10.85], [2.21, 17.21, 11.05], [4.44, 15.17, 13.89], [2.22, 12.52, 14.09], [2.22, 17.23, 14.09], [4.44, 9.87, 14.28], [2.22, 17.27, 17.12], [4.44, 14.62, 17.31], [4.44, 9.92, 17.31], [2.22, 11.97, 17.51], [0.01, 9.91, 20.33], [2.23, 16.71, 20.48], [2.23, 12.0, 20.54], [0.01, 14.03, 20.62], [2.24, 12.13, 23.53], [0.03, 9.52, 23.68], [0.01, 14.24, 23.59], [2.23, 16.14, 23.78], [2.24, 7.33, 47.77], [0.02, 8.6, 48.52], [0.02, 9.99, 46.24], [2.24, 11.53, 46.15], [2.25, 6.9, 44.03], [0.02, 8.44, 44.05], [0.02, 10.02, 41.91], [2.24, 11.56, 41.91], [2.24, 6.89, 39.78], [0.02, 8.42, 39.78], [0.02, 10.02, 37.65], [2.24, 11.56, 37.65], [2.24, 6.89, 35.52], [0.02, 8.42, 35.52], [0.02, 10.02, 33.39], [2.24, 11.56, 33.39], [2.24, 6.84, 31.21], [0.02, 8.37, 31.33], [0.02, 9.91, 29.2], [2.24, 11.43, 29.25], [2.24, 7.18, 26.95], [0.02, 8.64, 26.96], [2.24, 13.6, 47.77], [0.02, 14.87, 48.52], [0.02, 16.26, 46.24], [2.24, 17.8, 46.15], [2.25, 13.17, 44.03], [0.02, 14.72, 44.05], [0.02, 16.3, 41.91], [2.24, 17.83, 41.91], [2.24, 13.16, 39.78], [0.02, 14.7, 39.78], [0.02, 16.3, 37.65], [2.24, 17.83, 37.65], [2.24, 13.16, 35.52], [0.02, 14.7, 35.52], [0.02, 16.3, 33.39], [2.24, 17.83, 33.39], [2.24, 13.17, 31.27], [0.02, 14.72, 31.24], [0.02, 16.28, 29.06], [2.24, 17.83, 29.11], [2.24, 13.38, 27.54], [0.02, 14.69, 26.92], [2.24, 1.05, 47.77], [0.02, 2.32, 48.52], [0.02, 3.72, 46.24], [2.24, 5.26, 46.15], [2.25, 0.63, 44.03], [0.02, 2.17, 44.05], [0.02, 3.75, 41.91], [2.24, 5.29, 41.91], [2.24, 0.62, 39.78], [0.02, 2.15, 39.78], [0.02, 3.75, 37.65], [2.24, 5.29, 37.65], [2.24, 0.62, 35.52], [0.02, 2.15, 35.52], [0.02, 3.75, 33.39], [2.24, 5.29, 33.39], [2.24, 0.64, 31.27], [0.02, 2.18, 31.23], [0.02, 3.84, 29.11], [2.24, 5.35, 28.99], [2.23, 1.06, 27.46], [0.01, 2.37, 26.84]], "relaxed_positions_A": [[0.0, 1.65, 7.48], [2.22, 8.34, 7.56], [2.22, 3.54, 7.86], [4.44, 5.63, 7.86], [2.22, 3.69, 10.76], [4.44, 1.02, 10.86], [4.44, 5.77, 10.85], [2.21, 7.8, 11.05], [4.44, 5.76, 13.89], [2.22, 3.11, 14.09], [2.22, 7.82, 14.09], [4.44, 0.46, 14.28], [2.22, 7.86, 17.12], [4.44, 5.21, 17.31], [4.44, 0.51, 17.31], [2.22, 2.56, 17.51], [0.01, 0.56, 20.34], [2.23, 7.29, 20.61], [2.23, 2.57, 20.54], [0.01, 4.66, 20.92], [2.23, 2.45, 23.52], [0.01, 18.67, 23.9], [0.01, 4.38, 23.89], [2.23, 6.35, 24.56], [0.0, 11.06, 7.48], [2.22, 17.75, 7.56], [2.22, 12.95, 7.86], [4.44, 15.04, 7.86], [2.22, 13.1, 10.76], [4.44, 10.42, 10.86], [4.44, 15.18, 10.85], [2.21, 17.21, 11.05], [4.44, 15.17, 13.89], [2.22, 12.52, 14.09], [2.22, 17.23, 14.09], [4.44, 9.87, 14.28], [2.22, 17.27, 17.12], [4.44, 14.62, 17.31], [4.44, 9.92, 17.31], [2.22, 11.97, 17.51], [0.01, 9.91, 20.34], [2.23, 16.72, 20.48], [2.23, 12.0, 20.54], [0.01, 14.04, 20.61], [2.23, 12.14, 23.55], [0.02, 9.53, 23.68], [0.01, 14.24, 23.58], [2.23, 16.16, 23.78], [2.24, 7.32, 47.77], [0.02, 8.59, 48.53], [0.02, 9.99, 46.25], [2.24, 11.52, 46.15], [2.24, 6.9, 44.04], [0.02, 8.44, 44.05], [0.02, 10.02, 41.91], [2.24, 11.56, 41.91], [2.24, 6.89, 39.78], [0.02, 8.42, 39.78], [0.02, 10.02, 37.65], [2.24, 11.56, 37.65], [2.24, 6.89, 35.52], [0.02, 8.42, 35.52], [0.02, 10.02, 33.39], [2.24, 11.56, 33.39], [2.24, 6.84, 31.22], [0.02, 8.36, 31.33], [0.02, 9.91, 29.21], [2.24, 11.41, 29.26], [2.24, 7.17, 26.95], [0.02, 8.63, 26.97], [2.24, 13.6, 47.77], [0.02, 14.86, 48.53], [0.02, 16.26, 46.25], [2.24, 17.8, 46.15], [2.24, 13.17, 44.04], [0.02, 14.71, 44.05], [0.02, 16.29, 41.91], [2.24, 17.83, 41.91], [2.24, 13.16, 39.78], [0.02, 14.69, 39.78], [0.02, 16.29, 37.65], [2.24, 17.83, 37.65], [2.24, 13.16, 35.52], [0.02, 14.69, 35.52], [0.02, 16.29, 33.39], [2.24, 17.83, 33.39], [2.24, 13.17, 31.26], [0.02, 14.72, 31.25], [0.02, 16.29, 29.07], [2.24, 17.83, 29.1], [2.24, 13.4, 27.59], [0.02, 14.69, 26.93], [2.24, 1.05, 47.77], [0.02, 2.32, 48.53], [0.02, 3.72, 46.25], [2.24, 5.25, 46.15], [2.24, 0.62, 44.04], [0.02, 2.17, 44.05], [0.02, 3.75, 41.91], [2.24, 5.29, 41.91], [2.24, 0.61, 39.78], [0.02, 2.15, 39.78], [0.02, 3.75, 37.65], [2.24, 5.29, 37.65], [2.24, 0.61, 35.52], [0.02, 2.15, 35.52], [0.02, 3.75, 33.39], [2.24, 5.29, 33.39], [2.24, 0.64, 31.27], [0.02, 2.18, 31.24], [0.02, 3.83, 29.13], [2.24, 5.35, 28.99], [2.24, 1.09, 27.49], [0.01, 2.39, 26.84]], "largest_force_eV_per_A": 0.062}, "notes_on_the_results": {"warnings": ["The crystals have begun to react or mix, and the values include that. These atoms have lost at least half of their shortest bonds to their own crystal, and are bonded to the other: 1 Se of RbLaSe₂ (from Rb to Ga)."]}, "run_times": ["structure search with the learned potential PET-MAD and D3 (114 atoms): 137 s on 16 vCPUs (AMD EPYC).", "r²SCAN+rVV10 potentials and edges of a bulk crystal in our DFT code, 2 runs (2 to 4 atoms): 4 to 5 s each on 16 vCPUs (AMD EPYC).", "HSE06 band edges of a bulk crystal in our DFT code, 2 runs (2 to 4 atoms): 8 to 10 s each on 16 vCPUs (AMD EPYC).", "r²SCAN+rVV10 relaxation of a slab in our DFT code, 3 runs (48 to 114 atoms): 76 to 274 s each on 16 vCPUs (AMD EPYC).", "r²SCAN+rVV10 single point of a slab in our DFT code, 3 runs (48 to 114 atoms): 58 to 331 s each on 16 vCPUs (AMD EPYC, Intel Xeon)."]}